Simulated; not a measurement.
{"formula": "Cs2Li2SiS4", "space_group": "P-1", "property": "orbital make-up of the electronic states", "method": {"name": "r²SCAN+rVV10, with Löwdin's projections of the states", "program": "our DFT code", "known_error": "In our tests on 61 crystals, our DFT code and VASP agreed within 0.05 eV on a centre and 1 point on a share nine times in ten, but another choice of orbitals often changes a share by 10 to 60% of itself, and typically moves a centre by 0.1 eV, or by 0.3 for an early metal's d and 0.7 for a metal's p."}, "notes": ["Our DFT code projects the states on free atoms' orbitals, made orthogonal by Löwdin's method, and our own script averages over energy, so counts and shares are approximate.", "A shell's centre is the mean energy of the middle 80% of its filled states, over all its element's atoms, and its marks are the means around their 10% and 90% points. Its count includes its share of the bonds, so a formally empty shell has one too.", "Energies are from the valence-band top, and states are counted down to −17 eV. A shell may have gaps between its marks, so its centre is a mean and needn't be a level. Weight in a distant band can pull a mark far out, and the centre too.", "The shares of the highest filled and the lowest empty state are means over any states that are degenerate with them. Those within 0.3 eV can differ, since a flatter band nearby can outweigh that state.", "The empty d shell of Cs isn't projected on, so the other atoms' shares take in part of that weight.", "These states are calculated without spin–orbit coupling, which would split Cs 5p.", "The remaining notes are on the crystal's structure and ground state.", "The gap in r²SCAN+rVV10 is typically 20 to 30% too narrow, by our tests."], "caution": "Some of these results are doubtful; see the notes after them.", "structure": {"cell": {"a": 6.771, "b": 6.811, "c": 10.488, "alpha": 86.65, "beta": 75.28, "gamma": 86.66}, "sites": [["Cs", "2i", 0.0143, 0.35, 0.2298], ["Cs", "2i", 0.2707, 0.2046, 0.5535], ["Li", "2i", 0.2195, 0.0673, 0.9156], ["Li", "2i", 0.4252, 0.6909, 0.9549], ["Si", "2i", 0.3612, 0.8181, 0.2282], ["S", "2i", 0.1347, 0.8481, 0.1139], ["S", "2i", 0.2367, 0.6996, 0.4179], ["S", "2i", 0.3888, 0.3674, 0.8796], ["S", "2i", 0.4932, 0.0935, 0.2352]], "relaxed_in": "r²SCAN+rVV10", "starting_structure": "a guess, made by putting other elements into another crystal's structure, and relaxing or resizing it with learned potentials"}, "values": {"filled_shells": {"Cs 5p": {"electrons_per_atom": 6.0, "centre_eV": -7.64, "lower_mark_eV": -8.0, "upper_mark_eV": -7.2}, "Si 3p": {"electrons_per_atom": 2.2, "centre_eV": null, "lower_mark_eV": null, "upper_mark_eV": -2.9}, "S 3p": {"electrons_per_atom": 5.1, "centre_eV": -1.56, "lower_mark_eV": -4.1, "upper_mark_eV": -0.3}}, "shares_within_0.3_eV_of_the_valence_band_top_percent": {"S 3p": 95, "the rest": 4}, "shares_within_0.3_eV_of_the_conduction_band_bottom_percent": {"S 3p": 21, "Si 3p": 5, "the rest": 74}, "shares_of_the_highest_filled_state_percent": {"S 3p": 97, "the rest": 3}, "shares_of_the_lowest_empty_state_percent": {"S 3p": 16, "Si 3p": 3, "the rest": 81}}, "ground_state": {"method": "r²SCAN+rVV10", "program": "our DFT code", "energy_above_hull_meV_per_atom": 16, "magnetic_order": "none"}, "notes_on_the_results": {"notes": ["Part of Si 3p lies far down, among the s bands, which pull its lower mark down to −11.8 eV, and can pull its centre too, which comes out at −6.24 eV, so neither is given as a value.", "The highest energy at which Cs 5p holds most of the states is −7.08 eV, and the next band begins 0.95 eV above that.", "The rest of the states lies in shells that aren't named, such as most elements' outer s, or in no orbital, as between the atoms. At the conduction-band bottom it is so large that the named shells are a poor description. Most metals' empty p shells aren't projected on, so their neighbours' counts and shares take in part of that weight.", "The remaining notes are on the crystal's structure and ground state.", "The crystal lies 16 meV per atom above another structure of this formula, one from our own calculations in space group C2/c."]}, "run_times": {"this_property": ["Our DFT code, r²SCAN+rVV10 single point with density of states (18 atoms, 48 k-points, 432-point k-mesh for the density of states): 68 s on 16 vCPUs (Intel Xeon)."]}}